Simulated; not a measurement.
{"formula": "Gd4Zr3O12", "space_group": "P1", "property": "surface energy and band edges", "of": {"face": "(1 -3 2)", "terminations": ["Gd4Zr3O10, with 2 O at 0.33 Å beneath it as cut", "2 O, with Gd4Zr3O10 at 0.33 Å beneath it as cut"]}, "method": {"name": "r²SCAN on a slab", "program": "dft"}, "notes": ["The cut breaks 9.4 Gd–O (2.24 to 2.68 Å) and 7.9 Zr–O (2.06 to 2.57 Å) bonds per nm², for the two new faces together.", "The slab's two sides differ, so its energy and stress are their means, and any pair of numbers is in the order of the terminations.", "The slab is bare and stoichiometric. A learned potential (PET-OMat, with Tb for Gd) chose its cut.", "The remaining notes are on the crystal's structure and ground state.", "The gap in r²SCAN is typically 20 to 30% too narrow, by our tests.", "r²SCAN can choose the wrong magnetic order, or give one to a crystal that really has none."], "caution": "Some of these results are doubtful; see the notes after them.", "structure": {"cell": {"a": 6.436, "b": 6.451, "c": 6.45, "alpha": 98.64, "beta": 99.85, "gamma": 99.16}, "sites": [["Gd", "1a", 0, 0, 0], ["Gd", "1a", 0.0926, 0.558, 0.254], ["Gd", "1a", 0.5329, 0.3015, 0.1723], ["Gd", "1a", 0.6974, 0.8347, 0.4734], ["Zr", "1a", 0.2514, 0.0898, 0.5564], ["Zr", "1a", 0.3866, 0.6921, 0.8578], ["Zr", "1a", 0.7775, 0.3944, 0.7242], ["O", "1a", 0.0728, 0.6033, 0.895], ["O", "1a", 0.2147, 0.2568, 0.302], ["O", "1a", 0.322, 0.7774, 0.5518], ["O", "1a", 0.3385, 0.0048, 0.9349], ["O", "1a", 0.4441, 0.3763, 0.7714], ["O", "1a", 0.4631, 0.6404, 0.1716], ["O", "1a", 0.5698, 0.1387, 0.4783], ["O", "1a", 0.7074, 0.7452, 0.8079], ["O", "1a", 0.8141, 0.5067, 0.4468], ["O", "1a", 0.8194, 0.2851, 0.0212], ["O", "1a", 0.9794, 0.1396, 0.6794], ["O", "1a", 0.988, 0.8807, 0.3076]], "relaxed_in": "r²SCAN", "starting_structure": "a guess, made by putting other elements into another crystal's structure, and relaxing or resizing it with learned potentials", "slab": {"atoms": 171, "thickness_A": 16.6, "surface_cell": {"a": 9.2, "b": 15.35, "gamma": 101.1}}}, "values": {"mean_surface_energy_J_per_m2": null, "ionisation_energy_eV": null, "electron_affinity_eV": null}, "ground_state": {"method": "r²SCAN", "program": "dft", "energy_above_hull_meV_per_atom": 10, "magnetic_order": "ferrimagnetic"}, "notes_on_the_results": {"notes": ["As cut, the slab has an electric field inside, from a polar cut or from charge that passes between its sides, and it wasn't relaxed. Another termination of this face needn't have one. Such a field tilts a slab's levels, and makes its energy depend on its thickness. So its figures are unreliable, and none is given as a value.", "The remaining notes are on the crystal's structure and ground state.", "The crystal lies 10 meV per atom above another structure of this formula, one built by analogy with a form of Y₄Zr₃O₁₂, in space group P-1.", "Its opposed Gd moments are equal, as in an antiferromagnet, and it counts as ferrimagnetic only because no symmetry relates their sites."], "on_the_method": {"known_error": "None applies, since it gives no value."}}, "run_times": {"this_property": ["The learned potential PET-OMat, first guess at the structure, which DFT may not use (19 atoms): 15 s on 4 vCPUs (Intel Xeon).", "The learned potential PET-OMat, screening and relaxations of candidate slabs, 9 runs: from 8 s (at most 96 atoms) to 5.0 min (at most 96 atoms, 16 faces) on 16 vCPUs, summing to 13 min.", "r²SCAN single point, 15 runs (spin-polarised): from 24 s (19 atoms, 78 k-points) to 23 min (171 atoms, 6 k-points, cell with vacuum) on 16 vCPUs, summing to 82 min.", "r²SCAN single point, 2 runs (171 atoms, 24 k-points, spin-polarised, cell with vacuum): 28 to 37 min each on 32 vCPUs (Intel Xeon).", "r²SCAN relaxation in a fixed cell, 2 runs (4 k-points, spin-polarised, cell with vacuum, 6 steps): 6.5 min (114 atoms) and 10 min (171 atoms) on 16 vCPUs (Intel Xeon).", "r²SCAN single point with band energies, 2 runs (spin-polarised): 17 s (19 atoms, 36 k-points, bands at 1 k-point) and 12 min (171 atoms, 6 k-points, bands at 14 k-points, cell with vacuum) on 16 vCPUs.", "r²SCAN single point with band energies (19 atoms, 3×3×3 k-mesh, bands at 1 k-point, spin-polarised): 47 s on 4 vCPUs (Intel Xeon).", "HSE06 single point with band energies (19 atoms, 3×3×3 k-mesh, bands at 4 k-points, spin-polarised): 81 s on 16 vCPUs (AMD EPYC).", "HSE06 single point (114 atoms, 2 k-points, spin-polarised, cell with vacuum): 5.1 min on 16 vCPUs (AMD EPYC).", "Together these used 70 vCPU-hours.", "These runs were for 5 cuts of its faces together."]}}